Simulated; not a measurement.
{"material": "P4mm PbTiO₃(100) on P6₃mc MgTe(11-20)", "family": "junctions of semiconductors and insulators", "design": {"substrate": "MgTe", "film": "PbTiO3", "fit": 1}, "method": "One abrupt interface between two stoichiometric slabs in vacuum, at 0 K, with the film strained to the substrate. Indices are on the axes of each space group's standard setting. Each crystal was relaxed beforehand in r²SCAN+rVV10 in VASP. The learned potential PET-MAD ranked its faces and endings, and with D3 chose the arrangement, and but for magnetic metals and some other magnets set the film's thinning and inner displacements and each slab's far face, which DFT holds as they are. r²SCAN+rVV10 in our DFT code (PAW, 480 eV, dipole correction) relaxed up to 6 Å on each side of the interface, and the same atoms of each slab alone, for up to three pairs of endings. The values are those of the pair with the highest work of separation less the cost of its two cuts, which is the potential's less what the bare slabs gain in DFT. Band edges are those of the unstrained bulk crystals in HSE06, plus any spin–orbit shift from r²SCAN in VASP, lined up by the atoms' potentials in each slab's middle, and followed to the interface along any field there.", "check_against_measurements": {"summary": "The valence offsets were compared with published measurements on 103 pairs, whatever face was measured, and the conduction offsets on 40, many of them derived from measured gaps. They were 0.91 and 0.93 eV off (root mean square). Half of the valence offsets were within 0.38 eV, but 19 missed by over 1 eV, and the worst by 3.9 eV. Sorted afterwards, those with a face that is said to be made neutral by a partly filled plane, or with a warning of a field, did no better than predicting no change, and those with a gap of over 6 eV were about 1.2 eV off. The work and the dipole are unchecked. About a fifth of the library was added after this comparison: most of its magnets, ordered alloys and semimetals, every crystal of over 24 atoms, and those with Pr, Nd or a noble gas.", "properties": {"valence offset": {"bar": "missed, with a mean error in a change of 0.92 eV, against a bar of 0.35 and 1.76 for predicting no change", "least_change_taken_as_resolved": "0.95 eV"}, "conduction offset": {"bar": "missed, with a mean error in a change of 0.70 eV, against a bar of 0.35 and 1.42 for predicting no change", "least_change_taken_as_resolved": "0.95 eV"}}}, "warnings": ["Nothing tests whether the two crystals would react, or whether this interface could be grown. Other faces, endings or oxygen contents can give very different values."], "caution": "Some of these results are doubtful; see the notes after them.", "substrate": {"formula": "MgTe", "space_group": "P6_3mc", "lattice_lengths_A": [4.554, 4.554, 7.436], "face": "(11-20)", "cells_in_the_ending": 1, "outer_planes_before_relaxing": "Mg₂Te₂, Mg₂Te₂ at 2.3 Å", "hse06_gap_eV": 3.11, "r2scan_rvv10_gap_without_spin_orbit_coupling_eV": 3.15, "spin_orbit_coupling_included": true, "bare_ionisation_energy_eV": 6.21, "bare_electron_affinity_eV": 3.1}, "film": {"formula": "PbTiO3", "space_group": "P4mm", "lattice_lengths_A": [3.895, 3.895, 4.133], "face": "(100)", "cells_in_the_ending": 1, "outer_planes_before_relaxing": "TiO₂, PbO at 1.9 Å", "note": "The lattice lengths are the unstrained crystal's, and the bare levels the strained film's.", "hse06_gap_eV": 2.86, "r2scan_rvv10_gap_without_spin_orbit_coupling_eV": 2.0, "spin_orbit_coupling_included": true, "bare_ionisation_energy_eV": 6.42, "bare_electron_affinity_eV": 3.57}, "fit": "4 cells of PbTiO₃(100) on 1 of MgTe(11-20), with [010] along [0001], in 58.7 Å² and 132 atoms; the film is strained by −4.5% and −4.6% in the plane and +4.0% along its normal", "values": {"valence_offset_eV": -1.94, "conduction_offset_eV": -2.2, "work_of_separation_J_per_m2": 0.82, "shortest_distance_across_A": 2.06, "interface_dipole_eV": -1.73, "alignment": "staggered (type II), with the lower conduction edge in PbTiO₃ and the higher valence edge in MgTe"}, "standard_errors": {}, "definitions": {"valence_offset_eV": "The film's valence edge less the substrate's.", "conduction_offset_eV": "The film's conduction edge less the substrate's.", "work_of_separation_J_per_m2": "The energy to part the interface into two relaxed slabs, with the film still strained.", "shortest_distance_across_A": "The shortest distance between an atom of the substrate and one of the film.", "interface_dipole_eV": "How far joining raises the film's levels against the substrate's, from where a common vacuum level puts them."}, "search": ["the learned potential PET-MAD, with D3's dispersion, relaxed 32 placings of 2 pairs of endings, and has a work of separation of 0.87 J/m² for this one", "MgTe ends, before relaxing and in one cell of its face, in Mg₂Te₂, Mg₂Te₂ at 2.3 Å", "PbTiO₃ ends, before relaxing and in one cell of its face, in TiO₂, PbO at 1.9 Å"], "other_endings": ["in the same DFT with PbTiO₃ ending in PbO, TiO₂ at 1.9 Å, which ranks 0.37 J/m² behind: valence offset −0.85 eV, conduction offset −1.11 eV, dipole −2.04 eV and work of separation 0.40 J/m² (its joined cell's furthest atom, of O, moved 0.68 Å)"], "bonding": "shortest distance across 2.06 Å (O–Mg, the film's atom first); contacts within 1.17 times their covalent radii and 0.7 Å of both atoms' shortest: O–Mg 10.2 per nm² at 2.06–2.39 Å, Ti–Te 3.4 per nm² at 2.64–2.67 Å", "structure": {"cell_A": [[7.436, 0.0, 0.0], [0.0, 7.888, 0.0], [0.0, 0.0, 50.4]], "symbols": "Mg Mg Te Te Mg Mg Te Te Mg Mg Te Te Mg Mg Te Te Mg Mg Te Te Mg Mg Te Te Mg Mg Te Te Mg Mg Te Te Pb O Ti O O Pb O Ti O O Pb O Ti O O Pb O Ti O O Pb O Ti O O Pb O Ti O O Pb O Ti O O Pb O Ti O O Pb O Ti O O Pb O Ti O O Pb O Ti O O Pb O Ti O O Pb O Ti O O Pb O Ti O O Pb O Ti O O Pb O Ti O O Pb O Ti O O Pb O Ti O O Pb O Ti O O Pb O Ti O O", "substrate_atoms": 32, "positions_from_the_learned_potential_A": [[7.11, 0.87, 7.94], [3.4, 7.03, 7.94], [4.57, 1.47, 7.22], [0.86, 6.43, 7.22], [0.06, 5.28, 9.6], [3.77, 2.61, 9.6], [4.67, 5.27, 9.67], [0.95, 2.62, 9.67], [0.02, 1.31, 11.95], [3.74, 6.57, 11.95], [4.66, 1.31, 11.95], [0.95, 6.57, 11.95], [0.02, 5.26, 14.23], [3.74, 2.63, 14.23], [4.66, 5.26, 14.23], [0.95, 2.63, 14.23], [0.02, 1.31, 16.5], [3.74, 6.57, 16.5], [4.66, 1.31, 16.5], [0.95, 6.57, 16.5], [0.09, 5.38, 18.92], [3.8, 2.5, 18.93], [4.76, 5.13, 18.61], [1.03, 2.75, 18.62], [0.13, 1.64, 21.01], [3.87, 6.27, 20.98], [4.88, 0.98, 21.06], [1.18, 6.94, 21.02], [0.35, 5.87, 23.5], [4.05, 2.04, 23.59], [5.61, 4.53, 22.32], [1.87, 3.36, 22.34], [3.72, 2.37, 43.18], [5.58, 7.77, 43.16], [5.58, 0.13, 41.25], [5.58, 1.91, 41.24], [3.72, 7.68, 41.22], [3.72, 2.22, 39.16], [5.58, 7.79, 39.18], [5.58, 0.13, 37.17], [5.58, 1.9, 37.17], [3.72, 7.71, 37.17], [3.72, 2.23, 35.15], [5.58, 7.78, 35.15], [5.58, 0.13, 33.12], [5.58, 1.9, 33.12], [3.72, 7.71, 33.12], [3.72, 2.23, 31.1], [5.58, 7.78, 31.09], [5.58, 0.14, 29.13], [5.59, 1.92, 29.12], [3.72, 7.76, 29.03], [3.73, 2.21, 27.07], [5.61, 0.06, 27.0], [5.62, 0.09, 25.16], [5.75, 1.88, 24.85], [3.72, 0.24, 24.63], [3.72, 6.32, 43.18], [5.58, 3.83, 43.16], [5.58, 4.08, 41.25], [5.58, 5.86, 41.24], [3.72, 3.74, 41.22], [3.72, 6.16, 39.16], [5.58, 3.84, 39.18], [5.58, 4.08, 37.17], [5.58, 5.84, 37.17], [3.72, 3.77, 37.17], [3.72, 6.17, 35.15], [5.58, 3.84, 35.15], [5.58, 4.08, 33.12], [5.58, 5.84, 33.12], [3.72, 3.77, 33.12], [3.72, 6.17, 31.1], [5.58, 3.84, 31.09], [5.58, 4.05, 29.08], [5.56, 5.87, 29.0], [3.72, 3.79, 29.11], [3.74, 5.98, 27.14], [5.54, 3.85, 27.1], [5.58, 4.19, 24.98], [5.34, 5.95, 25.26], [3.76, 3.54, 25.04], [0.01, 2.37, 43.18], [1.86, 7.77, 43.16], [1.86, 0.13, 41.25], [1.86, 1.91, 41.24], [0.0, 7.68, 41.22], [0.01, 2.22, 39.16], [1.86, 7.79, 39.18], [1.86, 0.13, 37.17], [1.86, 1.9, 37.17], [0.0, 7.71, 37.17], [0.0, 2.23, 35.15], [1.86, 7.78, 35.15], [1.86, 0.13, 33.12], [1.86, 1.9, 33.12], [0.0, 7.71, 33.12], [0.0, 2.23, 31.1], [1.86, 7.78, 31.09], [1.86, 0.12, 29.13], [1.84, 1.91, 29.04], [0.0, 7.73, 29.03], [7.43, 2.23, 26.96], [1.86, 7.71, 26.99], [1.88, 0.09, 25.16], [1.65, 1.86, 25.22], [0.01, 7.52, 24.67], [0.01, 6.32, 43.18], [1.86, 3.83, 43.16], [1.86, 4.08, 41.25], [1.86, 5.86, 41.24], [0.0, 3.74, 41.22], [0.01, 6.16, 39.16], [1.86, 3.84, 39.18], [1.86, 4.08, 37.17], [1.86, 5.84, 37.17], [0.0, 3.77, 37.17], [0.0, 6.17, 35.15], [1.86, 3.84, 35.15], [1.86, 4.08, 33.12], [1.86, 5.84, 33.12], [0.0, 3.77, 33.12], [0.0, 6.17, 31.1], [1.86, 3.84, 31.09], [1.86, 4.06, 29.09], [1.86, 5.87, 29.08], [0.0, 3.84, 29.08], [0.02, 6.0, 27.12], [1.9, 3.93, 27.08], [1.92, 4.01, 24.97], [2.02, 5.84, 24.8], [0.0, 4.17, 25.09]], "relaxed_positions_A": [[7.11, 0.87, 7.94], [3.4, 7.03, 7.94], [4.57, 1.47, 7.22], [0.86, 6.43, 7.22], [0.06, 5.28, 9.6], [3.77, 2.61, 9.6], [4.67, 5.27, 9.67], [0.95, 2.62, 9.67], [0.02, 1.31, 11.95], [3.74, 6.57, 11.95], [4.66, 1.31, 11.95], [0.95, 6.57, 11.95], [0.02, 5.26, 14.23], [3.74, 2.63, 14.23], [4.66, 5.26, 14.23], [0.95, 2.63, 14.23], [0.02, 1.31, 16.5], [3.74, 6.57, 16.5], [4.66, 1.31, 16.5], [0.95, 6.57, 16.5], [0.1, 5.4, 18.88], [3.82, 2.49, 18.89], [4.75, 5.12, 18.64], [1.04, 2.77, 18.64], [0.14, 1.63, 20.98], [3.87, 6.29, 20.97], [4.88, 0.98, 21.1], [1.18, 6.94, 21.04], [0.37, 5.87, 23.52], [4.06, 2.04, 23.6], [5.58, 4.51, 22.35], [1.83, 3.4, 22.37], [3.72, 2.37, 43.23], [5.57, 7.77, 43.2], [5.58, 0.13, 41.29], [5.57, 1.91, 41.29], [3.72, 7.68, 41.26], [3.72, 2.21, 39.21], [5.57, 7.78, 39.22], [5.58, 0.13, 37.22], [5.58, 1.89, 37.22], [3.72, 7.71, 37.21], [3.72, 2.22, 35.19], [5.58, 7.78, 35.19], [5.58, 0.13, 33.16], [5.58, 1.89, 33.16], [3.72, 7.71, 33.16], [3.72, 2.22, 31.14], [5.58, 7.78, 31.14], [5.58, 0.13, 29.15], [5.59, 1.92, 29.17], [3.72, 7.76, 29.07], [3.72, 2.19, 27.11], [5.63, 0.08, 27.03], [5.61, 0.1, 25.19], [5.76, 1.89, 24.9], [3.72, 0.26, 24.67], [3.72, 6.31, 43.23], [5.57, 3.82, 43.2], [5.58, 4.07, 41.29], [5.57, 5.85, 41.29], [3.72, 3.74, 41.26], [3.72, 6.16, 39.21], [5.57, 3.84, 39.22], [5.58, 4.07, 37.22], [5.58, 5.84, 37.22], [3.72, 3.76, 37.21], [3.72, 6.17, 35.19], [5.58, 3.84, 35.19], [5.58, 4.07, 33.16], [5.58, 5.84, 33.16], [3.72, 3.76, 33.16], [3.72, 6.17, 31.14], [5.58, 3.84, 31.14], [5.57, 4.06, 29.1], [5.55, 5.88, 29.05], [3.71, 3.77, 29.17], [3.71, 5.94, 27.13], [5.52, 3.86, 27.16], [5.58, 4.19, 24.97], [5.35, 5.96, 25.32], [3.77, 3.53, 25.07], [0.0, 2.37, 43.23], [1.86, 7.77, 43.2], [1.86, 0.13, 41.29], [1.85, 1.91, 41.29], [-0.0, 7.68, 41.26], [0.0, 2.21, 39.21], [1.85, 7.78, 39.22], [1.86, 0.13, 37.22], [1.86, 1.89, 37.22], [-0.0, 7.71, 37.21], [-0.0, 2.22, 35.19], [1.86, 7.78, 35.19], [1.86, 0.13, 33.16], [1.86, 1.89, 33.16], [-0.0, 7.71, 33.16], [-0.0, 2.22, 31.14], [1.86, 7.78, 31.14], [1.85, 0.11, 29.14], [1.83, 1.9, 29.09], [-0.0, 7.72, 29.09], [7.41, 2.23, 26.98], [1.85, 7.73, 27.02], [1.88, 0.09, 25.19], [1.65, 1.87, 25.25], [0.0, 7.51, 24.71], [0.0, 6.31, 43.23], [1.86, 3.82, 43.2], [1.86, 4.07, 41.29], [1.85, 5.85, 41.29], [-0.0, 3.74, 41.26], [0.0, 6.16, 39.21], [1.85, 3.84, 39.22], [1.86, 4.07, 37.22], [1.86, 5.84, 37.22], [-0.0, 3.76, 37.21], [-0.0, 6.17, 35.19], [1.86, 3.84, 35.19], [1.86, 4.07, 33.16], [1.86, 5.84, 33.16], [-0.0, 3.76, 33.16], [-0.0, 6.17, 31.14], [1.86, 3.84, 31.14], [1.85, 4.06, 29.11], [1.87, 5.87, 29.14], [-0.0, 3.84, 29.13], [-0.02, 5.97, 27.08], [1.92, 3.93, 27.13], [1.93, 3.99, 24.97], [2.02, 5.84, 24.86], [0.0, 4.17, 25.15]], "largest_force_eV_per_A": 0.031}, "notes_on_the_results": {"warnings": ["The slab of PbTiO₃ carries a field, by which its levels are put 0.13 eV higher at the interface than in its middle. The values are less sure for that.", "In the slab of PbTiO₃, the elements' potentials have shifted from the bulk's by amounts that differ by 0.30 eV, and their mean places its edges.", "The joined cell has rearranged, moving an atom of Te in MgTe by 1.5 Å, and another search could end elsewhere."]}, "run_times": ["structure search with the learned potential PET-MAD and D3 (132 atoms): 300 s on 16 vCPUs (AMD EPYC).", "r²SCAN+rVV10 potentials and edges of a bulk crystal in our DFT code, 2 runs (4 to 5 atoms): 4 to 13 s each on 16 vCPUs (AMD EPYC).", "HSE06 band edges of a bulk crystal in our DFT code, 2 runs (4 to 5 atoms): 10 to 11 s each on 16 vCPUs (AMD EPYC).", "r²SCAN+rVV10 relaxation of a slab in our DFT code, 5 runs (32 to 132 atoms): 40 to 255 s each on 16 vCPUs (AMD EPYC, Intel Xeon).", "r²SCAN+rVV10 single point of a slab in our DFT code, 5 runs (32 to 132 atoms): 32 to 236 s each on 16 vCPUs (AMD EPYC, Intel Xeon)."]}